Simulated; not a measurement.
{"material": "P-3m1 Li₂CeP₂(0001) on F-43m BeS(111)B", "family": "junctions of semiconductors and insulators", "design": {"substrate": "BeS", "film": "Li2CeP2", "fit": 1}, "method": "One abrupt interface between two stoichiometric slabs in vacuum, at 0 K, with the film strained to the substrate. Indices are on the axes of each space group's standard setting. Each crystal was relaxed beforehand in r²SCAN+rVV10 in VASP. The learned potential PET-MAD ranked its faces and endings, and with D3 chose the arrangement, and but for magnetic metals and some other magnets set the film's thinning and inner displacements and each slab's far face, which DFT holds as they are. r²SCAN+rVV10 in our DFT code (PAW, 480 eV, dipole correction) relaxed up to 6 Å on each side of the interface, and the same atoms of each slab alone, for up to three pairs of endings. The values are those of the pair with the highest work of separation less the cost of its two cuts, which is the potential's less what the bare slabs gain in DFT. Band edges are those of the unstrained bulk crystals in HSE06, plus any spin–orbit shift from r²SCAN in VASP, lined up by the atoms' potentials in each slab's middle, and followed to the interface along any field there.", "check_against_measurements": {"summary": "The valence offsets were compared with published measurements on 103 pairs, whatever face was measured, and the conduction offsets on 40, many of them derived from measured gaps. They were 0.91 and 0.93 eV off (root mean square). Half of the valence offsets were within 0.38 eV, but 19 missed by over 1 eV, and the worst by 3.9 eV. Sorted afterwards, those with a face that is said to be made neutral by a partly filled plane, or with a warning of a field, did no better than predicting no change, and those with a gap of over 6 eV were about 1.2 eV off. The work and the dipole are unchecked. About a fifth of the library was added after this comparison: most of its magnets, ordered alloys and semimetals, every crystal of over 24 atoms, and those with Pr, Nd or a noble gas.", "properties": {"valence offset": {"bar": "missed, with a mean error in a change of 0.92 eV, against a bar of 0.35 and 1.76 for predicting no change", "least_change_taken_as_resolved": "0.95 eV"}, "conduction offset": {"bar": "missed, with a mean error in a change of 0.70 eV, against a bar of 0.35 and 1.42 for predicting no change", "least_change_taken_as_resolved": "0.95 eV"}}}, "known_limit": "Our DFT code often warns that a k-mesh, which is shifted off Γ, lacks the crystal's symmetry. For 107 bulk crystals with that warning, the HSE06 gaps were within 0.1 eV of VASP's. Its effect on the slabs is untested.", "warnings": ["Nothing tests how far the two crystals would react in time, or whether this interface could be grown. Other faces, endings or oxygen contents can give very different values."], "caution": "Some of these results are doubtful; see the notes after them.", "substrate": {"formula": "BeS", "space_group": "F-43m", "lattice_lengths_A": [4.865, 4.865, 4.865], "face": "(111)B", "cells_in_the_ending": 4, "outer_planes_before_relaxing": "Be, S₄ at 2.1 Å, Be₄ at 2.8 Å", "on_the_relaxed_bare_face": "each element's outermost atom lies at a depth of 0.0 Å for Be and 0.4 Å for S", "hse06_gap_eV": 4.08, "r2scan_rvv10_gap_without_spin_orbit_coupling_eV": 3.53, "spin_orbit_coupling_included": false, "bare_ionisation_energy_eV": 6.93, "bare_electron_affinity_eV": 2.86}, "film": {"formula": "Li2CeP2", "space_group": "P-3m1", "lattice_lengths_A": [4.139, 4.139, 6.629], "face": "(0001)", "cells_in_the_ending": 1, "outer_planes_before_relaxing": "Li, P at 1.0 Å, Ce at 2.5 Å", "on_the_relaxed_bare_face": "each element's outermost atom lies at a depth of 0.0 Å for Li, 0.9 Å for P and 2.5 Å for Ce", "note": "The lattice lengths are the unstrained crystal's, and the bare levels the strained film's.", "hse06_gap_eV": 1.44, "r2scan_rvv10_gap_without_spin_orbit_coupling_eV": 0.93, "spin_orbit_coupling_included": true, "bare_ionisation_energy_eV": 3.59, "bare_electron_affinity_eV": 2.15}, "fit": "3 cells of Li₂CeP₂(0001) on 4 of BeS(111)B, with [01-10] along [10-1], in 41.0 Å² and 124 atoms; the film is strained by −4.0% and −4.0% in the plane and +2.6% along its normal", "values": {"valence_offset_eV": -0.3, "conduction_offset_eV": -2.95, "work_of_separation_J_per_m2": 1.03, "shortest_distance_across_A": 2.29, "interface_dipole_eV": -3.65, "alignment": "staggered (type II), with the lower conduction edge in Li₂CeP₂ and the higher valence edge in BeS"}, "standard_errors": {}, "definitions": {"valence_offset_eV": "The film's valence edge less the substrate's.", "conduction_offset_eV": "The film's conduction edge less the substrate's.", "work_of_separation_J_per_m2": "The energy to part the interface into two relaxed slabs, with the film still strained.", "shortest_distance_across_A": "The shortest distance between an atom of the substrate and one of the film.", "interface_dipole_eV": "How far joining raises the film's levels against the substrate's, from where a common vacuum level puts them."}, "search": ["the learned potential PET-MAD, with D3's dispersion, relaxed 32 placings of 2 pairs of endings, and has a work of separation of 1.25 J/m² for this one", "BeS(111)B is made neutral by a partly filled outer plane, and ends, before relaxing and in 4 cells of its face, in Be, S₄ at 2.1 Å, Be₄ at 2.8 Å", "Li₂CeP₂ ends, before relaxing and in one cell of its face, in Li, P at 1.0 Å, Ce at 2.5 Å"], "other_endings": ["in the same DFT with BeS ending in S₃, Be₄ at 0.7 Å, S₄ at 2.8 Å, which ranks 1.06 J/m² behind: valence offset +2.93 eV, conduction offset +0.29 eV, dipole −1.43 eV and work of separation 0.46 J/m², with a bare ionisation energy of 7.95 eV for BeS and Li–S nearest across (its joined cell's furthest atom, of Be, moved 0.46 Å; less sure, for a field in a slab, next to no gap in the joined cell and states deep in a bare slab's gap)"], "bonding": "shortest distance across 2.29 Å (Li–S, the film's atom first); contacts within 1.17 times their covalent radii and 0.7 Å of both atoms' shortest: Li–S 7.3 per nm² at 2.29 Å, P–Be 4.9 per nm² at 2.37 Å, Li–Be 7.3 per nm² at 2.60–2.61 Å, Ce–Be 2.4 per nm² at 2.90 Å", "structure": {"cell_A": [[6.88, 0.0, 0.0], [-3.44, 5.958, 0.0], [0.0, 0.0, 61.44]], "symbols": "Be Be Be S S S S Be Be Be Be S S S S Be Be Be Be S S S S Be Be Be Be S S S S Be Be Be Be S S S S Be Be Be Be S S S S Be Be Be Be S S S S Be Be Be Be S S S S Be Li P Ce P Li Li P Ce P Li Li P Ce P Li Li P Ce P Li Li P Ce P Li Li P Ce P Li Li P Ce P Li Li P Ce P Li Li P Ce P Li Li P Ce P Li Li P Ce P Li Li P Ce P Li", "substrate_atoms": 64, "positions_from_the_learned_potential_A": [[0.1, 3.92, 6.94], [1.72, 1.1, 6.94], [3.35, 3.92, 6.94], [3.5, 1.95, 7.02], [1.72, 5.04, 7.03], [-0.06, 1.95, 7.03], [-1.72, 4.97, 7.05], [1.72, 4.96, 9.13], [3.45, 1.98, 9.13], [-1.72, 4.96, 9.22], [-0.0, 1.98, 9.13], [5.16, 2.97, 9.86], [6.88, 0.0, 9.86], [1.72, 2.98, 9.87], [0.01, 5.96, 9.86], [0.0, -0.0, 11.96], [-1.72, 2.98, 11.96], [3.44, -0.0, 11.96], [1.72, 2.98, 11.96], [0.0, 3.97, 12.66], [1.72, 0.99, 12.66], [3.44, 3.97, 12.66], [5.16, 0.99, 12.66], [1.72, 0.99, 14.77], [0.0, 3.97, 14.77], [5.16, 0.99, 14.77], [3.44, 3.97, 14.77], [1.72, 4.96, 15.47], [3.44, 1.99, 15.47], [-1.72, 4.96, 15.47], [0.0, 1.99, 15.47], [3.44, 1.99, 17.58], [1.72, 4.96, 17.58], [0.0, 1.99, 17.58], [-1.72, 4.96, 17.58], [0.0, -0.0, 18.28], [-1.72, 2.98, 18.28], [3.44, -0.0, 18.28], [1.72, 2.98, 18.28], [-1.72, 2.98, 20.39], [-3.44, 5.96, 20.39], [1.72, 2.98, 20.39], [-0.0, 5.96, 20.39], [1.72, 0.99, 21.09], [0.0, 3.97, 21.09], [5.16, 0.99, 21.09], [3.44, 3.97, 21.09], [-0.0, 3.98, 23.2], [1.71, 0.99, 23.19], [3.44, 3.97, 23.19], [5.16, 0.99, 23.22], [3.42, 1.99, 23.9], [1.72, 4.95, 23.9], [0.01, 2.0, 23.89], [-1.73, 4.97, 23.85], [1.72, 5.0, 26.02], [3.46, 1.97, 26.02], [-1.72, 4.97, 25.97], [-0.04, 1.97, 26.01], [5.14, 2.99, 26.65], [0.01, 0.0, 26.66], [1.71, 2.98, 26.84], [-0.01, 5.95, 26.66], [1.69, 2.98, 28.94], [-0.62, 2.99, 54.5], [0.53, 1.0, 53.6], [1.67, 2.99, 51.98], [-0.62, 2.99, 50.38], [0.52, 1.0, 49.42], [-0.62, 2.98, 47.83], [0.52, 1.0, 46.83], [1.67, 2.99, 45.22], [-0.62, 2.99, 43.62], [0.52, 1.0, 42.62], [-0.62, 2.98, 41.03], [0.52, 1.0, 40.03], [1.67, 2.99, 38.42], [-0.62, 2.99, 36.81], [0.52, 1.0, 35.82], [-0.62, 2.98, 34.23], [0.49, 0.94, 33.25], [1.67, 2.98, 31.84], [-0.41, 2.98, 30.0], [0.36, 0.71, 28.83], [2.82, 4.97, 54.5], [3.97, 2.99, 53.6], [-1.77, 4.97, 51.98], [2.82, 4.97, 50.38], [3.96, 2.99, 49.42], [2.82, 4.97, 47.83], [3.96, 2.98, 46.83], [-1.77, 4.97, 45.22], [2.82, 4.97, 43.62], [3.96, 2.99, 42.62], [2.82, 4.97, 41.03], [3.96, 2.98, 40.03], [-1.77, 4.97, 38.42], [2.82, 4.97, 36.81], [3.96, 2.99, 35.82], [2.82, 4.97, 34.23], [4.03, 2.98, 33.25], [-1.77, 4.97, 31.58], [2.72, 4.79, 30.01], [4.31, 3.0, 28.81], [2.82, 1.0, 54.5], [0.53, 4.97, 53.6], [5.11, 1.0, 51.98], [2.82, 1.0, 50.38], [0.52, 4.97, 49.42], [2.82, 1.0, 47.83], [0.52, 4.97, 46.83], [5.11, 1.0, 45.22], [2.82, 1.0, 43.62], [0.52, 4.97, 42.62], [2.82, 1.0, 41.03], [0.52, 4.97, 40.03], [5.11, 1.0, 38.42], [2.82, 1.0, 36.81], [0.52, 4.97, 35.82], [2.82, 1.0, 34.23], [0.49, 5.03, 33.25], [5.11, 1.0, 31.57], [2.72, 1.17, 30.01], [0.34, 5.24, 28.83]], "relaxed_positions_A": [[0.1, 3.92, 6.94], [1.72, 1.1, 6.94], [3.35, 3.92, 6.94], [3.5, 1.95, 7.02], [1.72, 5.04, 7.03], [-0.06, 1.95, 7.03], [-1.72, 4.97, 7.05], [1.72, 4.96, 9.13], [3.45, 1.98, 9.13], [-1.72, 4.96, 9.22], [-0.0, 1.98, 9.13], [5.16, 2.97, 9.86], [6.88, 0.0, 9.86], [1.72, 2.98, 9.87], [0.01, 5.96, 9.86], [0.0, 0.0, 11.96], [-1.72, 2.98, 11.96], [3.44, 0.0, 11.96], [1.72, 2.98, 11.96], [0.0, 3.97, 12.66], [1.72, 0.99, 12.66], [3.44, 3.97, 12.66], [5.16, 0.99, 12.66], [1.72, 0.99, 14.77], [0.0, 3.97, 14.77], [5.16, 0.99, 14.77], [3.44, 3.97, 14.77], [1.72, 4.96, 15.47], [3.44, 1.99, 15.47], [-1.72, 4.96, 15.47], [0.0, 1.99, 15.47], [3.44, 1.99, 17.58], [1.72, 4.96, 17.58], [0.0, 1.99, 17.58], [-1.72, 4.96, 17.58], [0.0, 0.0, 18.28], [-1.72, 2.98, 18.28], [3.44, 0.0, 18.28], [1.72, 2.98, 18.28], [-1.72, 2.98, 20.39], [-3.44, 5.96, 20.39], [1.72, 2.98, 20.39], [0.0, 5.96, 20.39], [1.72, 0.99, 21.09], [0.0, 3.97, 21.09], [5.16, 0.99, 21.09], [3.44, 3.97, 21.09], [-0.0, 3.97, 23.19], [1.72, 0.99, 23.19], [3.44, 3.97, 23.19], [5.16, 0.99, 23.21], [3.42, 1.99, 23.9], [1.72, 4.95, 23.9], [0.01, 2.0, 23.9], [-1.72, 4.97, 23.86], [1.71, 5.01, 26.01], [3.48, 1.97, 26.0], [-1.72, 4.97, 25.95], [-0.04, 1.96, 26.0], [5.16, 2.99, 26.66], [0.0, -0.01, 26.66], [1.71, 2.98, 26.88], [-0.01, 5.96, 26.66], [1.69, 2.98, 28.95], [-0.62, 2.99, 54.59], [0.53, 1.0, 53.69], [1.68, 2.99, 52.07], [-0.62, 2.98, 50.47], [0.53, 1.0, 49.51], [-0.62, 2.98, 47.92], [0.53, 1.0, 46.92], [1.67, 2.98, 45.31], [-0.62, 2.98, 43.7], [0.53, 1.0, 42.7], [-0.62, 2.98, 41.12], [0.53, 1.0, 40.12], [1.67, 2.98, 38.51], [-0.62, 2.98, 36.9], [0.53, 1.0, 35.9], [-0.62, 2.98, 34.31], [0.5, 0.95, 33.31], [1.68, 2.98, 31.85], [-0.43, 2.98, 30.04], [0.38, 0.72, 28.8], [2.82, 4.97, 54.59], [3.97, 2.98, 53.69], [-1.76, 4.97, 52.07], [2.82, 4.97, 50.47], [3.97, 2.98, 49.51], [2.82, 4.97, 47.92], [3.97, 2.98, 46.92], [-1.77, 4.97, 45.31], [2.82, 4.97, 43.7], [3.97, 2.98, 42.7], [2.82, 4.97, 41.12], [3.97, 2.98, 40.12], [-1.77, 4.97, 38.51], [2.82, 4.97, 36.9], [3.97, 2.98, 35.9], [2.82, 4.97, 34.31], [4.02, 2.98, 33.31], [-1.76, 4.97, 31.63], [2.73, 4.81, 30.04], [4.28, 3.0, 28.78], [2.82, 1.0, 54.59], [0.53, 4.97, 53.69], [5.12, 1.0, 52.07], [2.82, 1.0, 50.47], [0.53, 4.97, 49.51], [2.82, 1.0, 47.92], [0.53, 4.97, 46.92], [5.11, 1.0, 45.31], [2.82, 1.0, 43.7], [0.53, 4.97, 42.7], [2.82, 1.0, 41.12], [0.53, 4.97, 40.12], [5.11, 1.0, 38.51], [2.82, 1.0, 36.9], [0.53, 4.97, 35.9], [2.82, 1.0, 34.31], [0.5, 5.02, 33.31], [5.12, 1.0, 31.62], [2.73, 1.15, 30.04], [0.36, 5.22, 28.8]], "largest_force_eV_per_A": 0.007}, "notes_on_the_results": {"warnings": ["The slab of BeS carries a field, by which its levels are put 0.14 eV higher at the interface than in its middle. The values are less sure for that.", "BeS's bare levels, and so the dipole, are those of its partly filled plane, and may be far from a real surface's. So may the line-up, where the crystals hardly bond.", "Alone, the slab of BeS has rearranged, moving an atom of Be by 2.6 Å. Its bare levels are that slab's, and the work is measured against it."]}, "run_times": ["structure search with the learned potential PET-MAD and D3 (124 atoms): 595 s on 16 vCPUs (AMD EPYC).", "r²SCAN+rVV10 potentials and edges of a bulk crystal in our DFT code (2 atoms): 4 s on 16 vCPUs (AMD EPYC).", "HSE06 band edges of a bulk crystal in our DFT code (2 atoms): 6 s on 16 vCPUs (AMD EPYC).", "r²SCAN+rVV10 potentials and edges of a bulk crystal in our DFT code (5 atoms): 5 s on 16 vCPUs (AMD EPYC).", "HSE06 band edges of a bulk crystal in our DFT code (5 atoms): 21 s on 16 vCPUs (Intel Xeon).", "r²SCAN+rVV10 relaxation of a slab in our DFT code, 3 runs (60 to 124 atoms): 1,337 to 4,450 s each on 16 vCPUs (Intel Xeon).", "r²SCAN+rVV10 single point of a slab in our DFT code, 3 runs (60 to 124 atoms): 219 to 1,839 s each on 16 vCPUs (Intel Xeon).", "r²SCAN+rVV10 relaxation of a slab in our DFT code, 2 runs (64 atoms): 57 to 93 s each on 16 vCPUs (AMD EPYC, Intel Xeon).", "r²SCAN+rVV10 single point of a slab in our DFT code, 2 runs (64 atoms): 37 to 43 s each on 16 vCPUs (Intel Xeon)."]}